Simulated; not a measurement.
{"formula": "Y4AgO7", "space_group": "C2/m", "property": "Bader charges", "method": {"name": "r²SCAN, with Bader's analysis of the density", "program": "our DFT code", "known_error": "In our tests on over 100 crystals, our DFT code's and VASP's mean charges of an element differed by 0.01 e in the median, and by about 0.3 e at most, in perchlorates, where our DFT code's match a calculation with all the electrons."}, "notes": ["Sites are numbered by element in the order of the structure's list, and are given only where an element's atoms differ by 0.05 e or more.", "A Bader charge is not an oxidation state: in a salt it's usually smaller, and in an alloy it also counts how the atoms share the space.", "Our own script averages the atoms' charges, and gives any maximum of the density on a bond between two like atoms of a non-metal or metalloid to those atoms.", "Electrons between the atoms, as in an electride, count as an atom's unless the density has a maximum there."], "caution": "The crystal's structure or ground state is in some doubt; see the notes after the results.", "values": {"mean_charges_e": {"Ag": 0.84, "Y": 2.21, "O": -1.38}, "charges_of_unlike_sites_e": {"O1": -1.22, "O2": -1.34, "O3": -1.44, "O4": -1.44}, "mean_basin_volumes_Å3": {"Ag": 15.8, "Y": 12.7, "O": 13.7}}, "structure": {"cell": {"a": 12.506, "b": 3.999, "c": 9.105, "beta": 134.42}, "sites": [["Ag", "2a", 0, 0, 0], ["Y", "4i", 0.2485, 0, 0.8368], ["Y", "4i", 0.4106, 0, 0.5963], ["O", "2b", 0, 0.5, 0], ["O", "4i", 0.0926, 0, 0.8776], ["O", "4i", 0.2045, 0, 0.5551], ["O", "4i", 0.3618, 0, 0.3053]], "relaxed_in": "r²SCAN", "starting_structure": "a guess, made by putting other elements into a structure that a learned potential had relaxed, and scaling its cell"}, "ground_state": {"method": "r²SCAN", "program": "our DFT code", "energy_above_hull_meV_per_atom": 111, "magnetic_order": "none"}, "notes_on_the_results": {"notes": ["The remaining notes are on the crystal's structure and ground state.", "The ground state's Fermi level lies about 0.8 eV below a gap of about 1.9 eV, with 1 hole between them for every 12 atoms.", "By the formula's charges, there are holes on its Ag or its anions, which r²SCAN may spread too far. So the real crystal may have moments or a gap, as most other salts with such holes do in our calculations."]}, "run_times": {"this_property": ["Our DFT code, r²SCAN single point with Bader charges (12 atoms, 648 k-points): 14 s on 16 vCPUs (AMD EPYC)."]}}